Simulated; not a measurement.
{"series": "N at the Σ3 (111)[1-10] symmetric tilt boundary of bcc metals", "what_changes": "the host", "about": "These values are gathered from the members' own records, and the series may have further members that aren't given here. A pair of members is compared in the methods that have both. The methods disagree on it if two put it in opposite orders, each by more than any stated margin, and it's otherwise too close to tell if one is within that margin. Signs are counted likewise. A percentage is null where the mean size is within the margin. Agreement between methods doesn't show that they're right.", "quantities": [{"quantity": "segregation energy, in eV: the guest's lowest form at the boundary less its lowest in the bulk, so negative where it's bound", "methods_and_checks": ["r²SCAN relaxations, from a learned potential's search, with the other methods as single points on those structures, scaled to their own lattices. They're at 0 K, with one guest in a small periodic cell. In our tests on 14 cases in metals, twice the area moved the lowest segregation energy by 0.04 eV on average (6% of the mean size, and at most 0.20 eV), and the change in the work of separation by 0.05 eV on average (5% of the mean size, and at most 0.39 eV). Harder searches on other potentials found a form over 0.05 eV lower, in the bulk or at the boundary, in none of 40 random cases, and on the faces in 1 of 40. This sort missed its lab check, of segregation energies in metals. Differences between guests' enthalpies in one metal were off by 0.43 eV, or 139% of their measured size. The median of three of our higher-energy boundaries stood for a polycrystal. Ours is the lowest site's energy at 0 K, while a measurement is made hot, and averages over many sites."], "members": [{"member": "Mo", "r²SCAN": -2.46, "PBEsol": -2.42, "RPBE": -2.25}, {"member": "Ta", "r²SCAN": -0.67, "PBEsol": -0.68, "RPBE": -0.62}, {"member": "W", "r²SCAN": -3.28, "PBEsol": -3.17, "RPBE": -2.97}], "agreement": {"margin": 0.05, "all methods": {"on_each_member's_sign": {"agree": 3, "disagree": 0}, "on_each_pair's_order": {"agree": 3, "disagree": 0}}, "PBEsol against r²SCAN": {"on_each_member's_sign": {"agree": 3, "disagree": 0}, "on_each_pair's_order": {"agree": 3, "disagree": 0}, "mean_difference": 0.0467, "mean_absolute_difference_as_percent_of_the_mean_size": 2.5, "mean_absolute_difference_in_changes_between_members_as_percent_of_their_mean_size": 4.6}, "RPBE against r²SCAN": {"on_each_member's_sign": {"agree": 3, "disagree": 0}, "on_each_pair's_order": {"agree": 3, "disagree": 0}, "mean_difference": 0.19, "mean_absolute_difference_as_percent_of_the_mean_size": 8.9, "mean_absolute_difference_in_changes_between_members_as_percent_of_their_mean_size": 10.0}}}, {"quantity": "change in the ideal work of separation, in eV for each guest, when the boundary is parted into two free faces, with the guest in its lowest form on or just under either face", "methods_and_checks": ["r²SCAN relaxations, from a learned potential's search, with the other methods as single points on those structures, scaled to their own lattices. They're at 0 K, with one guest in a small periodic cell. In our tests on 14 cases in metals, twice the area moved the lowest segregation energy by 0.04 eV on average (6% of the mean size, and at most 0.20 eV), and the change in the work of separation by 0.05 eV on average (5% of the mean size, and at most 0.39 eV). Harder searches on other potentials found a form over 0.05 eV lower, in the bulk or at the boundary, in none of 40 random cases, and on the faces in 1 of 40. This sort passed its lab check, of the sign of a guest's effect on cohesion in metals. Most of those measurements are loose, and the size of the change is unchecked."], "members": [{"member": "Mo", "r²SCAN": 0.25, "PBEsol": 0.25, "RPBE": 0.05}, {"member": "Ta", "note": "In r²SCAN, on the faces, the cell without the guest is magnetic, which may be an artefact.", "r²SCAN": 0.47, "PBEsol": 0.56, "RPBE": 0.33}, {"member": "W", "r²SCAN": 0.2, "PBEsol": 0.24, "RPBE": 0.0}], "agreement": {"margin": 0.05, "all methods": {"on_each_member's_sign": {"agree": 1, "disagree": 0, "too_close_to_tell": 2}, "on_each_pair's_order": {"agree": 2, "disagree": 0, "too_close_to_tell": 1}}, "PBEsol against r²SCAN": {"on_each_member's_sign": {"agree": 3, "disagree": 0}, "on_each_pair's_order": {"agree": 2, "disagree": 0, "too_close_to_tell": 1}, "mean_difference": 0.0433, "mean_absolute_difference_as_percent_of_the_mean_size": 14.1, "mean_absolute_difference_in_changes_between_members_as_percent_of_their_mean_size": 33.3}, "RPBE against r²SCAN": {"on_each_member's_sign": {"agree": 1, "disagree": 0, "too_close_to_tell": 2}, "on_each_pair's_order": {"agree": 2, "disagree": 0, "too_close_to_tell": 1}, "mean_difference": -0.18, "mean_absolute_difference_as_percent_of_the_mean_size": 58.7, "mean_absolute_difference_in_changes_between_members_as_percent_of_their_mean_size": 22.2}}}]}